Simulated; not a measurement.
{"material": "P4₂/mnm TiO₂(101) on R3m InGaZnO₄(11-20)", "family": "junctions of semiconductors and insulators", "design": {"substrate": "InGaZnO4", "film": "TiO2", "fit": 1}, "method": "One abrupt interface between two stoichiometric slabs in vacuum, at 0 K, with the film strained to the substrate. Indices are on the axes of each space group's standard setting. Each crystal was relaxed beforehand in r²SCAN+rVV10 in VASP. The learned potential PET-MAD ranked its faces and endings, and with D3 chose the arrangement, and but for magnetic metals and some other magnets set the film's thinning and inner displacements and each slab's far face, which DFT holds as they are. r²SCAN+rVV10 in our DFT code (PAW, 480 eV, dipole correction) relaxed up to 6 Å on each side of the interface, and the same atoms of each slab alone, for up to three pairs of endings. The values are those of the pair with the highest work of separation less the cost of its two cuts, which is the potential's less what the bare slabs gain in DFT. Band edges are those of the unstrained bulk crystals in HSE06, plus any spin–orbit shift from r²SCAN in VASP, lined up by the atoms' potentials in each slab's middle, and followed to the interface along any field there.", "check_against_measurements": {"summary": "The valence offsets were compared with published measurements on 103 pairs, whatever face was measured, and the conduction offsets on 40, many of them derived from measured gaps. They were 0.91 and 0.93 eV off (root mean square). Half of the valence offsets were within 0.38 eV, but 19 missed by over 1 eV, and the worst by 3.9 eV. Sorted afterwards, those with a face that is said to be made neutral by a partly filled plane, or with a warning of a field, did no better than predicting no change, and those with a gap of over 6 eV were about 1.2 eV off. The work and the dipole are unchecked. About a fifth of the library was added after this comparison: most of its magnets, ordered alloys and semimetals, every crystal of over 24 atoms, and those with Pr, Nd or a noble gas.", "properties": {"valence offset": {"bar": "missed, with a mean error in a change of 0.92 eV, against a bar of 0.35 and 1.76 for predicting no change", "least_change_taken_as_resolved": "0.95 eV"}, "conduction offset": {"bar": "missed, with a mean error in a change of 0.70 eV, against a bar of 0.35 and 1.42 for predicting no change", "least_change_taken_as_resolved": "0.95 eV"}}}, "known_limit": "Our DFT code often warns that a k-mesh, which is shifted off Γ, lacks the crystal's symmetry. For 107 bulk crystals with that warning, the HSE06 gaps were within 0.1 eV of VASP's. Its effect on the slabs is untested.", "warnings": ["InGaZnO₄ is a small ordered cell, which stands for a crystal whose mixed atoms are usually disordered. Its gap and band edges may differ from a random one's by a few tenths of an eV.", "Nothing tests how far the two crystals would react in time, or whether this interface could be grown. Other faces, endings or oxygen contents can give very different values."], "caution": "Some of these results are doubtful; see the notes after them.", "substrate": {"formula": "InGaZnO4", "space_group": "R3m", "lattice_lengths_A": [3.31, 3.31, 25.721], "face": "(11-20)", "cells_in_the_ending": 1, "outer_planes_before_relaxing": "InGaZnO₄, InGaZnO₄ at 1.7 Å", "on_the_relaxed_bare_face": "each element's outermost atom lies at a depth of 0.0 Å for O, 0.3 Å for In, 0.3 Å for Ga and 0.4 Å for Zn", "hse06_gap_eV": 2.99, "r2scan_rvv10_gap_without_spin_orbit_coupling_eV": 1.71, "spin_orbit_coupling_included": true, "bare_ionisation_energy_eV": 7.15, "bare_electron_affinity_eV": 4.16}, "film": {"formula": "TiO2", "space_group": "P4_2/mnm", "lattice_lengths_A": [4.587, 4.587, 2.957], "face": "(101)", "cells_in_the_ending": 1, "outer_planes_before_relaxing": "O₂, Ti₂ at 0.8 Å, O₂ at 1.5 Å, O₂ at 2.5 Å", "on_the_relaxed_bare_face": "each element's outermost atom lies at a depth of 0.0 Å for O and 0.8 Å for Ti", "note": "The lattice lengths are the unstrained crystal's, and the bare levels the strained film's.", "hse06_gap_eV": 3.37, "r2scan_rvv10_gap_without_spin_orbit_coupling_eV": 2.21, "spin_orbit_coupling_included": false, "bare_ionisation_energy_eV": 7.45, "bare_electron_affinity_eV": 4.07}, "fit": "4 cells of TiO₂(101) on 2 of InGaZnO₄(11-20), with [010] along [2-201], in 98.3 Å² and 346 atoms; the film is strained by +2.3% and −4.1% in the plane and +0.6% along its normal", "values": {"valence_offset_eV": 0.62, "conduction_offset_eV": 1.0, "work_of_separation_J_per_m2": 1.18, "shortest_distance_across_A": 1.78, "interface_dipole_eV": 0.91, "alignment": "staggered (type II), with the lower conduction edge in InGaZnO₄ and the higher valence edge in TiO₂"}, "standard_errors": {}, "definitions": {"valence_offset_eV": "The film's valence edge less the substrate's.", "conduction_offset_eV": "The film's conduction edge less the substrate's.", "work_of_separation_J_per_m2": "The energy to part the interface into two relaxed slabs, with the film still strained.", "shortest_distance_across_A": "The shortest distance between an atom of the substrate and one of the film.", "interface_dipole_eV": "How far joining raises the film's levels against the substrate's, from where a common vacuum level puts them."}, "search": ["the learned potential PET-MAD, with D3's dispersion, relaxed 32 placings, and has a work of separation of 1.18 J/m² for this one", "InGaZnO₄ ends, before relaxing and in one cell of its face, in InGaZnO₄, InGaZnO₄ at 1.7 Å", "TiO₂ ends, before relaxing and in one cell of its face, in O₂, Ti₂ at 0.8 Å, O₂ at 1.5 Å, O₂ at 2.5 Å"], "other_endings": [], "bonding": "shortest distance across 1.78 Å (Ti–O, the film's atom first); contacts within 1.17 times their covalent radii and 0.7 Å of both atoms' shortest: Ti–O 3.1 per nm² at 1.78–1.91 Å, O–Ga 1.0 per nm² at 1.94 Å, O–Zn 3.1 per nm² at 2.00–2.19 Å, O–In 2.0 per nm² at 2.07–2.10 Å", "structure": {"cell_A": [[-3.822, 8.574, 0.0], [-11.466, 0.0, 0.0], [0.0, 0.0, 50.4]], "symbols": "Zn In Ga O O O O Zn In Ga O O O O Zn In Ga O O O O Zn In Ga O O O O Zn In Ga O O O O Zn In Ga O O O O Zn In Ga O O O O Zn In Ga O O O O Zn In Ga O O O O Zn In Ga O O O O Zn In Ga O O O O Zn In Ga O O O O Zn In Ga O O O O Zn In Ga O O O O Zn In Ga O O O O Zn In Ga O O O O Zn In Ga O O O O Zn In Ga O O O O Zn In Ga O O O O Zn In Ga O O O O Zn In Ga O O O O Zn In Ga O O O O O O Ti Ti O O O O Ti Ti O O O O Ti Ti O O O O Ti Ti O O O O Ti Ti O O O O Ti Ti O O O O Ti Ti O O O O Ti Ti O O O O Ti Ti O O O O Ti Ti O O O O Ti Ti O O O O Ti Ti O O O O Ti Ti O O O O Ti Ti O O O O Ti Ti O O O O Ti Ti O O O O Ti Ti O O O O Ti Ti O O O O Ti Ti O O O O Ti Ti O O O O Ti Ti O O O O Ti Ti O O O O Ti Ti O O O O Ti Ti O O O O Ti Ti O O O O Ti Ti O O O O Ti Ti O O O O Ti Ti O O O O Ti Ti O O O O Ti Ti O O O O Ti Ti O O O O Ti Ti O O", "substrate_atoms": 154, "positions_from_the_learned_potential_A": [[-11.1, 0.28, 6.91], [-3.8, 3.44, 6.8], [-13.57, 6.02, 6.81], [-3.95, 5.73, 6.69], [-13.36, 7.83, 6.57], [-13.31, 4.18, 6.54], [-11.15, 2.14, 6.65], [-6.64, 8.57, 8.2], [-12.4, 3.05, 8.21], [-10.54, 6.09, 8.29], [-12.43, 6.1, 8.36], [-10.44, 8.07, 8.18], [-4.85, 4.14, 8.53], [-2.82, 2.0, 8.21], [-15.27, 8.55, 9.96], [-3.82, 2.96, 9.97], [-13.38, 6.05, 9.97], [-3.82, 6.18, 9.95], [-13.33, 8.07, 9.91], [-1.95, 4.1, 9.94], [-11.49, 1.94, 9.94], [-2.87, 0.01, 11.6], [-12.42, 3.03, 11.6], [-10.51, 6.06, 11.6], [-12.42, 6.07, 11.6], [-10.51, 8.02, 11.6], [-4.78, 4.11, 11.6], [-2.87, 1.97, 11.6], [-11.47, 0.01, 13.25], [-3.82, 3.03, 13.25], [-13.38, 6.06, 13.25], [-3.82, 6.07, 13.25], [-13.38, 8.02, 13.25], [-1.91, 4.11, 13.25], [-11.47, 1.97, 13.25], [-2.87, 0.01, 14.91], [-12.42, 3.03, 14.91], [-10.51, 6.06, 14.91], [-12.42, 6.07, 14.91], [-10.51, 8.02, 14.91], [-4.78, 4.11, 14.91], [-2.87, 1.97, 14.91], [-11.47, 0.01, 16.56], [-3.82, 3.03, 16.56], [-13.38, 6.06, 16.56], [-3.82, 6.07, 16.56], [-13.38, 8.02, 16.56], [-1.91, 4.11, 16.56], [-11.47, 1.97, 16.56], [-2.87, 0.01, 18.22], [-12.42, 3.03, 18.22], [-10.51, 6.06, 18.22], [-12.42, 6.07, 18.22], [-10.51, 8.02, 18.22], [-4.78, 4.11, 18.22], [-2.87, 1.97, 18.22], [-0.03, 0.05, 19.9], [-3.83, 2.97, 19.84], [-13.39, 5.99, 19.85], [-3.86, 6.1, 19.86], [-13.45, 7.99, 19.81], [-1.95, 4.04, 19.94], [-11.42, 2.01, 19.78], [-6.45, 8.4, 21.71], [-12.49, 2.66, 21.56], [-10.45, 6.01, 21.64], [-12.35, 6.11, 21.4], [-10.51, 8.02, 21.48], [-4.75, 3.95, 21.6], [-3.01, 1.73, 21.42], [-14.67, 8.39, 23.19], [-3.96, 2.54, 23.11], [-13.31, 5.52, 22.92], [-3.33, 6.52, 22.53], [-11.91, 5.84, 24.02], [-2.17, 3.74, 23.11], [-10.03, 1.4, 23.95], [-5.37, 0.28, 6.91], [-9.53, 3.44, 6.8], [-7.84, 6.02, 6.81], [-9.68, 5.73, 6.69], [-7.63, 7.83, 6.57], [-7.58, 4.18, 6.54], [-5.42, 2.14, 6.65], [-12.37, 8.57, 8.2], [-6.66, 3.05, 8.21], [-4.81, 6.09, 8.29], [-6.7, 6.1, 8.36], [-4.71, 8.07, 8.18], [-10.59, 4.14, 8.53], [-8.55, 2.0, 8.21], [-9.53, 8.55, 9.96], [-9.55, 2.96, 9.97], [-7.65, 6.05, 9.97], [-9.55, 6.18, 9.95], [-7.6, 8.07, 9.91], [-7.68, 4.1, 9.94], [-5.75, 1.94, 9.94], [-8.6, 0.01, 11.6], [-6.69, 3.03, 11.6], [-4.78, 6.06, 11.6], [-6.69, 6.07, 11.6], [-4.78, 8.02, 11.6], [-10.51, 4.11, 11.6], [-8.6, 1.97, 11.6], [-5.73, 0.01, 13.25], [-9.55, 3.03, 13.25], [-7.64, 6.06, 13.25], [-9.55, 6.07, 13.25], [-7.64, 8.02, 13.25], [-7.64, 4.11, 13.25], [-5.73, 1.97, 13.25], [-8.6, 0.01, 14.91], [-6.69, 3.03, 14.91], [-4.78, 6.06, 14.91], [-6.69, 6.07, 14.91], [-4.78, 8.02, 14.91], [-10.51, 4.11, 14.91], [-8.6, 1.97, 14.91], [-5.73, 0.01, 16.56], [-9.55, 3.03, 16.56], [-7.64, 6.06, 16.56], [-9.55, 6.07, 16.56], [-7.64, 8.02, 16.56], [-7.64, 4.11, 16.56], [-5.73, 1.97, 16.56], [-8.6, 0.01, 18.22], [-6.69, 3.03, 18.22], [-4.78, 6.06, 18.22], [-6.69, 6.07, 18.22], [-4.78, 8.02, 18.22], [-10.51, 4.11, 18.22], [-8.6, 1.97, 18.22], [-9.46, 8.52, 19.87], [-9.56, 3.14, 19.87], [-7.59, 6.04, 19.91], [-9.54, 5.98, 19.93], [-7.58, 7.97, 19.94], [-7.58, 4.12, 19.85], [-5.72, 1.92, 19.8], [-8.44, 0.03, 21.14], [-6.68, 2.86, 21.47], [-4.64, 5.77, 21.53], [-6.4, 6.35, 21.56], [-0.67, 0.43, 21.84], [-10.67, 3.99, 21.66], [-8.65, 1.91, 21.4], [-9.92, 8.35, 23.36], [-9.36, 3.18, 23.09], [-7.48, 5.98, 23.26], [-9.31, 6.39, 23.12], [-7.0, 7.82, 23.73], [-7.72, 4.26, 22.57], [-5.88, 1.78, 23.08], [-5.53, 2.84, 43.85], [-8.13, 2.23, 43.86], [-9.74, 2.29, 43.06], [-6.56, 1.59, 43.06], [-11.45, 8.51, 42.45], [-4.99, 0.45, 42.45], [-6.93, 2.16, 41.36], [-9.56, 1.63, 41.36], [-6.63, 4.01, 40.71], [-7.99, 0.62, 40.71], [-4.31, 1.43, 39.94], [-10.27, 8.37, 39.94], [-8.36, 1.49, 38.93], [-6.23, 3.15, 38.93], [-8.0, 3.29, 38.18], [-4.65, 2.22, 38.18], [-5.69, 0.79, 37.43], [-11.67, 7.75, 37.43], [-5.01, 3.02, 36.44], [-7.64, 2.49, 36.44], [-9.4, 2.66, 35.68], [-6.06, 1.59, 35.68], [-7.1, 0.16, 34.93], [-4.47, 0.69, 34.93], [-6.41, 2.39, 33.94], [-9.04, 1.86, 33.94], [-6.02, 4.18, 33.19], [-7.46, 0.96, 33.18], [-12.32, 8.1, 32.43], [-5.88, 0.06, 32.43], [-7.82, 1.77, 31.44], [-5.66, 3.38, 31.44], [-7.43, 3.55, 30.69], [-8.86, 0.33, 30.68], [-5.18, 1.06, 29.91], [-11.13, 8.01, 29.93], [-9.24, 1.14, 28.96], [-7.08, 2.78, 28.9], [-8.83, 2.85, 28.16], [-5.44, 1.83, 28.21], [-6.58, 0.44, 27.5], [-12.56, 7.46, 27.42], [-5.95, 2.69, 26.27], [-8.53, 2.04, 26.44], [-10.46, 2.11, 25.67], [-6.92, 1.13, 25.85], [-11.6, 8.44, 24.74], [-5.33, 0.24, 25.14], [-7.45, 7.13, 43.85], [-10.04, 6.51, 43.86], [-11.65, 6.57, 43.06], [-8.47, 5.88, 43.06], [-9.54, 4.23, 42.45], [-6.9, 4.74, 42.45], [-8.84, 6.45, 41.36], [-11.47, 5.92, 41.36], [-8.55, 8.3, 40.71], [-9.9, 4.91, 40.71], [-6.22, 5.72, 39.94], [-8.36, 4.08, 39.94], [-10.27, 5.78, 38.93], [-8.14, 7.44, 38.93], [-9.91, 7.58, 38.18], [-6.56, 6.51, 38.18], [-7.6, 5.07, 37.43], [-9.76, 3.46, 37.43], [-6.92, 7.31, 36.44], [-9.55, 6.78, 36.44], [-11.31, 6.95, 35.68], [-7.97, 5.88, 35.68], [-9.01, 4.44, 34.93], [-6.38, 4.98, 34.93], [-8.33, 6.68, 33.94], [-10.95, 6.15, 33.94], [-7.93, 8.46, 33.19], [-9.37, 5.25, 33.18], [-10.41, 3.81, 32.43], [-7.79, 4.35, 32.43], [-9.73, 6.05, 31.44], [-7.57, 7.66, 31.44], [-9.34, 7.84, 30.69], [-10.77, 4.62, 30.68], [-7.07, 5.36, 29.96], [-9.2, 3.71, 29.93], [-11.14, 5.45, 28.92], [-9.04, 7.07, 28.95], [-10.9, 7.19, 28.17], [-7.52, 6.27, 28.2], [-8.5, 4.69, 27.46], [-10.63, 3.1, 27.47], [-7.83, 6.95, 26.5], [-10.48, 6.45, 26.38], [-12.26, 6.83, 25.45], [-9.03, 5.35, 25.87], [-9.8, 3.95, 25.0], [-7.33, 5.04, 24.95], [-10.31, 0.7, 43.85], [-1.44, 0.08, 43.86], [-3.05, 0.14, 43.06], [-3.7, 8.02, 43.06], [-4.76, 6.37, 42.45], [-13.59, 6.88, 42.45], [-0.24, 0.02, 41.36], [-6.69, 8.07, 41.36], [-11.41, 1.87, 40.71], [-5.13, 7.05, 40.71], [-12.91, 7.86, 39.94], [-3.58, 6.22, 39.94], [-5.49, 7.92, 38.93], [-11.01, 1.01, 38.93], [-1.31, 1.15, 38.18], [-9.43, 0.08, 38.18], [-14.29, 7.22, 37.43], [-4.98, 5.61, 37.43], [-9.79, 0.88, 36.44], [-0.95, 0.35, 36.44], [-2.71, 0.52, 35.68], [-14.66, 8.02, 35.68], [-4.23, 6.59, 34.93], [-13.07, 7.12, 34.93], [-11.19, 0.25, 33.94], [-6.17, 8.29, 33.94], [-10.8, 2.03, 33.19], [-4.59, 7.39, 33.18], [-5.63, 5.96, 32.43], [-3.01, 6.49, 32.43], [-4.95, 8.2, 31.44], [-10.44, 1.23, 31.44], [-0.74, 1.41, 30.69], [-6.0, 6.76, 30.68], [-13.75, 7.48, 29.95], [-4.42, 5.84, 29.94], [-6.37, 7.58, 28.94], [-0.42, 0.6, 28.96], [-2.24, 0.74, 28.16], [-14.14, 8.35, 28.23], [-3.67, 6.77, 27.53], [-5.88, 5.27, 27.53], [-10.78, 0.49, 26.55], [-5.65, 8.5, 26.38], [-7.39, 8.56, 25.4], [-4.18, 7.35, 25.9], [-4.98, 6.03, 24.95], [-14.06, 7.24, 24.89], [-12.22, 4.98, 43.85], [-3.35, 4.37, 43.86], [-4.96, 4.43, 43.06], [-1.79, 3.74, 43.06], [-2.85, 2.08, 42.45], [-11.68, 2.6, 42.45], [-2.15, 4.31, 41.36], [-4.78, 3.78, 41.36], [-13.32, 6.15, 40.71], [-3.22, 2.77, 40.71], [-11.0, 3.57, 39.94], [-1.67, 1.94, 39.94], [-3.58, 3.64, 38.93], [-12.92, 5.29, 38.93], [-3.22, 5.44, 38.18], [-11.34, 4.36, 38.18], [-12.38, 2.93, 37.43], [-3.07, 1.32, 37.43], [-11.7, 5.17, 36.44], [-2.86, 4.64, 36.44], [-4.62, 4.81, 35.68], [-12.74, 3.73, 35.68], [-2.32, 2.3, 34.93], [-11.16, 2.83, 34.93], [-13.1, 4.54, 33.94], [-4.26, 4.01, 33.94], [-12.71, 6.32, 33.19], [-2.68, 3.11, 33.18], [-3.72, 1.67, 32.43], [-1.1, 2.2, 32.43], [-3.04, 3.91, 31.44], [-12.35, 5.52, 31.44], [-2.65, 5.69, 30.69], [-4.08, 2.48, 30.68], [-11.83, 3.2, 29.95], [-2.54, 1.56, 29.93], [-4.46, 3.27, 28.95], [-2.29, 4.87, 28.97], [-3.97, 4.95, 28.2], [-12.12, 4.06, 28.09], [-1.81, 2.55, 27.49], [-3.94, 0.99, 27.47], [-12.68, 4.78, 26.46], [-3.82, 4.23, 26.43], [-5.73, 4.58, 25.9], [-2.15, 3.2, 25.83], [-3.25, 1.89, 24.94], [-12.12, 2.49, 25.1]], "relaxed_positions_A": [[-11.1, 0.28, 6.91], [-3.8, 3.44, 6.8], [-13.57, 6.02, 6.81], [-3.95, 5.73, 6.69], [-13.36, 7.83, 6.57], [-13.31, 4.18, 6.54], [-11.15, 2.14, 6.65], [-6.64, 8.57, 8.2], [-12.4, 3.05, 8.21], [-10.54, 6.09, 8.29], [-12.43, 6.1, 8.36], [-10.44, 8.07, 8.18], [-4.85, 4.14, 8.53], [-2.82, 2.0, 8.21], [-15.27, 8.55, 9.96], [-3.82, 2.96, 9.97], [-13.38, 6.05, 9.97], [-3.82, 6.18, 9.95], [-13.33, 8.07, 9.91], [-1.95, 4.1, 9.94], [-11.49, 1.94, 9.94], [-2.87, 0.01, 11.6], [-12.42, 3.03, 11.6], [-10.51, 6.06, 11.6], [-12.42, 6.07, 11.6], [-10.51, 8.02, 11.6], [-4.78, 4.11, 11.6], [-2.87, 1.97, 11.6], [-11.47, 0.01, 13.25], [-3.82, 3.03, 13.25], [-13.38, 6.06, 13.25], [-3.82, 6.07, 13.25], [-13.38, 8.02, 13.25], [-1.91, 4.11, 13.25], [-11.47, 1.97, 13.25], [-2.87, 0.01, 14.91], [-12.42, 3.03, 14.91], [-10.51, 6.06, 14.91], [-12.42, 6.07, 14.91], [-10.51, 8.02, 14.91], [-4.78, 4.11, 14.91], [-2.87, 1.97, 14.91], [-11.47, 0.01, 16.56], [-3.82, 3.03, 16.56], [-13.38, 6.06, 16.56], [-3.82, 6.07, 16.56], [-13.38, 8.02, 16.56], [-1.91, 4.11, 16.56], [-11.47, 1.97, 16.56], [-2.87, 0.01, 18.22], [-12.42, 3.03, 18.22], [-10.51, 6.06, 18.22], [-12.42, 6.07, 18.22], [-10.51, 8.02, 18.22], [-4.78, 4.11, 18.22], [-2.87, 1.97, 18.22], [-0.02, 0.06, 19.9], [-3.83, 2.96, 19.84], [-13.39, 5.99, 19.85], [-3.85, 6.1, 19.85], [-13.45, 7.99, 19.81], [-1.95, 4.04, 19.95], [-11.43, 2.02, 19.78], [-6.45, 8.41, 21.73], [-12.49, 2.67, 21.57], [-10.46, 6.02, 21.66], [-12.35, 6.1, 21.4], [-10.53, 8.02, 21.49], [-4.74, 3.95, 21.61], [-3.0, 1.74, 21.44], [-14.67, 8.39, 23.19], [-3.97, 2.55, 23.12], [-13.31, 5.53, 22.93], [-3.33, 6.52, 22.52], [-11.88, 5.83, 24.0], [-2.18, 3.75, 23.17], [-10.0, 1.38, 23.94], [-5.37, 0.28, 6.91], [-9.53, 3.44, 6.8], [-7.84, 6.02, 6.81], [-9.68, 5.73, 6.69], [-7.63, 7.83, 6.57], [-7.58, 4.18, 6.54], [-5.42, 2.14, 6.65], [-12.37, 8.57, 8.2], [-6.66, 3.05, 8.21], [-4.81, 6.09, 8.29], [-6.7, 6.1, 8.36], [-4.71, 8.07, 8.18], [-10.59, 4.14, 8.53], [-8.55, 2.0, 8.21], [-9.53, 8.55, 9.96], [-9.55, 2.96, 9.97], [-7.65, 6.05, 9.97], [-9.55, 6.18, 9.95], [-7.6, 8.07, 9.91], [-7.68, 4.1, 9.94], [-5.75, 1.94, 9.94], [-8.6, 0.01, 11.6], [-6.69, 3.03, 11.6], [-4.78, 6.06, 11.6], [-6.69, 6.07, 11.6], [-4.78, 8.02, 11.6], [-10.51, 4.11, 11.6], [-8.6, 1.97, 11.6], [-5.73, 0.01, 13.25], [-9.55, 3.03, 13.25], [-7.64, 6.06, 13.25], [-9.55, 6.07, 13.25], [-7.64, 8.02, 13.25], [-7.64, 4.11, 13.25], [-5.73, 1.97, 13.25], [-8.6, 0.01, 14.91], [-6.69, 3.03, 14.91], [-4.78, 6.06, 14.91], [-6.69, 6.07, 14.91], [-4.78, 8.02, 14.91], [-10.51, 4.11, 14.91], [-8.6, 1.97, 14.91], [-5.73, 0.01, 16.56], [-9.55, 3.03, 16.56], [-7.64, 6.06, 16.56], [-9.55, 6.07, 16.56], [-7.64, 8.02, 16.56], [-7.64, 4.11, 16.56], [-5.73, 1.97, 16.56], [-8.6, 0.01, 18.22], [-6.69, 3.03, 18.22], [-4.78, 6.06, 18.22], [-6.69, 6.07, 18.22], [-4.78, 8.02, 18.22], [-10.51, 4.11, 18.22], [-8.6, 1.97, 18.22], [-9.47, 8.52, 19.88], [-9.56, 3.14, 19.87], [-7.6, 6.04, 19.92], [-9.55, 5.97, 19.93], [-7.59, 7.97, 19.93], [-7.58, 4.12, 19.84], [-5.72, 1.92, 19.8], [-8.45, 0.04, 21.16], [-6.68, 2.86, 21.47], [-4.64, 5.77, 21.52], [-6.39, 6.35, 21.55], [-0.67, 0.44, 21.84], [-10.67, 3.98, 21.67], [-8.64, 1.92, 21.4], [-9.9, 8.36, 23.35], [-9.35, 3.18, 23.09], [-7.47, 5.98, 23.26], [-9.3, 6.4, 23.11], [-6.99, 7.82, 23.73], [-7.72, 4.27, 22.55], [-5.89, 1.79, 23.09], [-5.53, 2.85, 43.84], [-8.12, 2.23, 43.85], [-9.73, 2.29, 43.04], [-6.56, 1.6, 43.04], [-11.44, 8.52, 42.44], [-4.98, 0.46, 42.44], [-6.92, 2.17, 41.35], [-9.55, 1.64, 41.35], [-6.63, 4.01, 40.7], [-7.99, 0.63, 40.7], [-4.3, 1.43, 39.93], [-10.26, 8.37, 39.93], [-8.35, 1.5, 38.92], [-6.23, 3.15, 38.92], [-7.99, 3.3, 38.17], [-4.65, 2.22, 38.17], [-5.69, 0.79, 37.42], [-11.67, 7.75, 37.42], [-5.01, 3.03, 36.43], [-7.63, 2.5, 36.43], [-9.39, 2.67, 35.67], [-6.05, 1.6, 35.67], [-7.09, 0.16, 34.92], [-4.47, 0.69, 34.92], [-6.41, 2.4, 33.93], [-9.03, 1.87, 33.93], [-6.02, 4.18, 33.17], [-7.45, 0.97, 33.17], [-12.32, 8.11, 32.42], [-5.87, 0.07, 32.42], [-7.81, 1.77, 31.43], [-5.66, 3.38, 31.43], [-7.42, 3.55, 30.67], [-8.86, 0.34, 30.67], [-5.17, 1.06, 29.91], [-11.13, 8.0, 29.93], [-9.23, 1.13, 28.94], [-7.08, 2.79, 28.9], [-8.83, 2.86, 28.17], [-5.42, 1.82, 28.18], [-6.59, 0.44, 27.5], [-12.56, 7.45, 27.41], [-5.93, 2.67, 26.3], [-8.52, 2.04, 26.43], [-10.42, 2.09, 25.67], [-6.94, 1.11, 25.84], [-11.6, 8.41, 24.74], [-5.33, 0.25, 25.14], [-7.44, 7.13, 43.84], [-10.03, 6.52, 43.85], [-11.64, 6.58, 43.04], [-8.47, 5.88, 43.04], [-9.53, 4.23, 42.44], [-6.89, 4.74, 42.44], [-8.83, 6.46, 41.35], [-11.46, 5.93, 41.35], [-8.54, 8.3, 40.7], [-9.9, 4.92, 40.7], [-6.21, 5.72, 39.93], [-8.35, 4.08, 39.93], [-10.26, 5.78, 38.92], [-8.14, 7.44, 38.92], [-9.9, 7.58, 38.17], [-6.56, 6.51, 38.17], [-7.6, 5.08, 37.42], [-9.75, 3.47, 37.42], [-6.92, 7.32, 36.43], [-9.54, 6.78, 36.43], [-11.3, 6.96, 35.67], [-7.96, 5.88, 35.67], [-9.0, 4.45, 34.92], [-6.38, 4.98, 34.92], [-8.32, 6.69, 33.93], [-10.94, 6.15, 33.93], [-7.93, 8.47, 33.17], [-9.37, 5.25, 33.17], [-10.41, 3.82, 32.42], [-7.78, 4.35, 32.42], [-9.72, 6.06, 31.43], [-7.57, 7.67, 31.43], [-9.33, 7.84, 30.67], [-10.77, 4.62, 30.67], [-7.08, 5.36, 29.95], [-9.2, 3.71, 29.92], [-11.14, 5.44, 28.91], [-9.04, 7.07, 28.93], [-10.9, 7.18, 28.17], [-7.5, 6.27, 28.2], [-8.51, 4.69, 27.45], [-10.63, 3.09, 27.46], [-7.82, 6.95, 26.48], [-10.47, 6.45, 26.38], [-12.25, 6.79, 25.44], [-9.02, 5.36, 25.85], [-9.78, 3.94, 25.0], [-7.31, 5.03, 24.94], [-10.31, 0.7, 43.84], [-1.43, 0.09, 43.85], [-3.04, 0.15, 43.04], [-3.69, 8.03, 43.04], [-4.75, 6.38, 42.44], [-13.58, 6.89, 42.44], [-0.23, 0.03, 41.35], [-6.69, 8.07, 41.35], [-11.41, 1.87, 40.7], [-5.12, 7.06, 40.7], [-12.9, 7.86, 39.93], [-3.57, 6.23, 39.93], [-5.49, 7.93, 38.92], [-11.0, 1.01, 38.92], [-1.3, 1.15, 38.17], [-9.43, 0.08, 38.17], [-14.29, 7.22, 37.42], [-4.98, 5.61, 37.42], [-9.78, 0.89, 36.43], [-0.94, 0.35, 36.43], [-2.71, 0.52, 35.67], [-14.65, 8.03, 35.67], [-4.23, 6.59, 34.92], [-13.07, 7.12, 34.92], [-11.19, 0.26, 33.93], [-6.17, 8.3, 33.93], [-10.8, 2.04, 33.17], [-4.59, 7.4, 33.17], [-5.63, 5.96, 32.42], [-3.0, 6.5, 32.42], [-4.95, 8.2, 31.43], [-10.44, 1.24, 31.43], [-0.73, 1.41, 30.67], [-5.99, 6.77, 30.67], [-13.75, 7.48, 29.94], [-4.42, 5.84, 29.93], [-6.36, 7.58, 28.92], [-0.41, 0.61, 28.94], [-2.21, 0.75, 28.14], [-14.13, 8.33, 28.22], [-3.67, 6.77, 27.51], [-5.88, 5.26, 27.52], [-10.77, 0.48, 26.53], [-5.63, 8.51, 26.37], [-7.39, 8.57, 25.41], [-4.17, 7.35, 25.88], [-4.97, 6.02, 24.94], [-14.04, 7.22, 24.88], [-12.22, 4.99, 43.84], [-3.34, 4.38, 43.85], [-4.96, 4.43, 43.04], [-1.78, 3.74, 43.04], [-2.84, 2.09, 42.44], [-11.67, 2.6, 42.44], [-2.14, 4.31, 41.35], [-4.77, 3.78, 41.35], [-13.32, 6.16, 40.7], [-3.21, 2.77, 40.7], [-10.99, 3.58, 39.93], [-1.66, 1.94, 39.93], [-3.58, 3.64, 38.92], [-12.91, 5.3, 38.92], [-3.21, 5.44, 38.17], [-11.34, 4.37, 38.17], [-12.38, 2.93, 37.42], [-3.07, 1.32, 37.42], [-11.7, 5.17, 36.43], [-2.85, 4.64, 36.43], [-4.62, 4.81, 35.67], [-12.74, 3.74, 35.67], [-2.31, 2.3, 34.92], [-11.16, 2.84, 34.92], [-13.1, 4.54, 33.93], [-4.26, 4.01, 33.93], [-12.71, 6.33, 33.17], [-2.68, 3.11, 33.17], [-3.72, 1.68, 32.42], [-1.09, 2.21, 32.42], [-3.03, 3.91, 31.43], [-12.35, 5.53, 31.43], [-2.64, 5.7, 30.67], [-4.08, 2.48, 30.67], [-11.83, 3.21, 29.94], [-2.53, 1.56, 29.91], [-4.45, 3.26, 28.94], [-2.29, 4.89, 28.95], [-3.97, 4.95, 28.19], [-12.13, 4.03, 28.09], [-1.81, 2.56, 27.46], [-3.94, 0.97, 27.46], [-12.67, 4.8, 26.44], [-3.82, 4.24, 26.42], [-5.71, 4.56, 25.89], [-2.11, 3.22, 25.76], [-3.23, 1.88, 24.94], [-12.09, 2.49, 25.08]], "largest_force_eV_per_A": 0.052}, "notes_on_the_results": {"warnings": ["The joined cell has rearranged, moving an atom of O in InGaZnO₄ by 2.8 Å, and another search could end elsewhere.", "The crystals have begun to react or mix, and the values include that. These atoms have lost at least half of their shortest bonds to their own crystal, and are bonded to the other: 1 O of InGaZnO₄ (from Zn to Ti)."]}, "run_times": ["structure search with the learned potential PET-MAD and D3 (346 atoms): 1,024 s on 16 vCPUs (Intel Xeon).", "r²SCAN+rVV10 potentials and edges of a bulk crystal in our DFT code, 2 runs (6 to 7 atoms): 4 to 7 s each on 16 vCPUs (AMD EPYC).", "HSE06 band edges of a bulk crystal in our DFT code, 2 runs (6 to 7 atoms): 6 to 10 s each on 16 vCPUs (AMD EPYC).", "r²SCAN+rVV10 relaxation of a slab in our DFT code, 3 runs (154 to 346 atoms): 128 to 1,076 s each on 16 vCPUs (AMD EPYC).", "r²SCAN+rVV10 single point of a slab in our DFT code (346 atoms): 259 s on 60 vCPUs (AMD EPYC).", "r²SCAN+rVV10 single point of a slab in our DFT code, 2 runs (154 to 192 atoms): 116 to 153 s each on 16 vCPUs (AMD EPYC, Intel Xeon)."]}